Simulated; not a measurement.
{"formula": "Ta2Te4O13", "space_group": "P-1", "property": "Bader charges", "method": {"name": "r²SCAN, with Bader's analysis of the density", "program": "our DFT code", "known_error": "In our tests on over 100 crystals, our DFT code's and VASP's mean charges of an element differed by 0.01 e in the median, and by about 0.3 e at most, in perchlorates, where our DFT code's match a calculation with all the electrons."}, "notes": ["Sites are numbered by element in the order of the structure's list, and are given only where an element's atoms differ by 0.05 e or more.", "A Bader charge is not an oxidation state: in a salt it's usually smaller, and in an alloy it also counts how the atoms share the space.", "Our own script averages the atoms' charges, and gives any maximum of the density on a bond between two like atoms of a non-metal or metalloid to those atoms.", "The values leave out spin–orbit coupling.", "The remaining notes are on the crystal's structure and ground state.", "In a wide-gap oxide of Ti, V, Nb, Ta, Mo or W, the gap in r²SCAN is typically 0 to 15% below the measured edge of absorption, by our tests."], "values": {"mean_charges_e": {"Ta": 3.09, "Te": 2.47, "O": -1.23}, "charges_of_unlike_sites_e": {"Te1": 2.43, "Te2": 2.52, "Te3": 2.52, "Te4": 2.41, "Te5": 2.41, "Te6": 2.52, "Te7": 2.53, "Te8": 2.39, "O1": -1.21, "O2": -1.26, "O3": -1.24, "O4": -1.23, "O5": -1.22, "O6": -1.22, "O7": -1.25, "O8": -1.23, "O9": -1.24, "O10": -1.25, "O11": -1.26, "O12": -1.24, "O13": -1.22, "O14": -1.21, "O15": -1.25, "O16": -1.24, "O17": -1.23, "O18": -1.22, "O19": -1.22, "O20": -1.23, "O21": -1.23, "O22": -1.24, "O23": -1.24, "O24": -1.24, "O25": -1.25, "O26": -1.22}, "mean_basin_volumes_Å3": {"Ta": 9.0, "Te": 17.0, "O": 14.7}}, "structure": {"cell": {"a": 7.511, "b": 12.795, "c": 12.843, "alpha": 116.21, "beta": 90.13, "gamma": 90.13}, "sites": [["Ta", "2i", 0.1198, 0.2846, 0.4676], ["Ta", "2i", 0.1269, 0.7946, 0.9601], ["Ta", "2i", 0.3734, 0.2054, 0.0461], ["Ta", "2i", 0.3796, 0.7052, 0.5297], ["Te", "2i", 0.0467, 0.2353, 0.7119], ["Te", "2i", 0.123, 0.4663, 0.2977], ["Te", "2i", 0.128, 0.9835, 0.7986], ["Te", "2i", 0.2035, 0.5461, 0.0106], ["Te", "2i", 0.2877, 0.9481, 0.4821], ["Te", "2i", 0.3764, 0.5501, 0.7227], ["Te", "2i", 0.3782, 0.0496, 0.2391], ["Te", "2i", 0.4696, 0.2663, 0.8082], ["O", "2i", 0.0397, 0.5104, 0.1006], ["O", "2i", 0.0599, 0.4254, 0.6203], ["O", "2i", 0.0647, 0.9295, 0.1091], ["O", "2i", 0.1067, 0.3815, 0.384], ["O", "2i", 0.1162, 0.8776, 0.8672], ["O", "2i", 0.1258, 0.2451, 0.0705], ["O", "2i", 0.127, 0.9004, 0.3499], ["O", "2i", 0.128, 0.7506, 0.5613], ["O", "2i", 0.1302, 0.1907, 0.5577], ["O", "2i", 0.1358, 0.7025, 0.0566], ["O", "2i", 0.1888, 0.6405, 0.8217], ["O", "2i", 0.187, 0.1423, 0.329], ["O", "2i", 0.1932, 0.1412, 0.7526], ["O", "2i", 0.2887, 0.3419, 0.7671], ["O", "2i", 0.3151, 0.563, 0.386], ["O", "2i", 0.3218, 0.0636, 0.8971], ["O", "2i", 0.3572, 0.6137, 0.6182], ["O", "2i", 0.3659, 0.117, 0.1348], ["O", "2i", 0.3731, 0.3276, 0.5015], ["O", "2i", 0.3754, 0.5994, 0.1479], ["O", "2i", 0.3756, 0.8291, 0.9931], ["O", "2i", 0.3799, 0.7951, 0.4345], ["O", "2i", 0.3914, 0.3084, 0.9613], ["O", "2i", 0.4326, 0.8498, 0.6765], ["O", "2i", 0.4353, 0.3501, 0.1903], ["O", "2i", 0.4486, 0.9984, 0.4026]], "relaxed_in": "r²SCAN", "starting_structure": "a guess, made by putting other elements into another crystal's structure, and relaxing or resizing it with learned potentials"}, "ground_state": {"method": "r²SCAN", "program": "our DFT code", "energy_above_hull_meV_per_atom": 0, "magnetic_order": "none"}, "run_times": {"this_property": ["Our DFT code, r²SCAN single point with Bader charges (76 atoms, 45 k-points): 2.8 min on 16 vCPUs (Intel Xeon)."]}}